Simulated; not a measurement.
{"property": "how strain changes a point defect's energies", "host": "cuprite Cu2O", "formula": "Cu2O", "defect": "Zn on a site of Cu", "symbol": "Zn_Cu", "method": "Plane-wave PAW DFT, in a supercell of 120 sites with one k-point away from Γ, Gaussian smearing of 0.01 eV and no symmetry, at 0 K and without vibrations, dispersion or spin–orbit coupling. Each charge starts from its own lowest site, structure and spin, which a search of many sites, rebonded shapes and random moves had found in r²SCAN and HSE06, without strain and with an older build. HSE06 relaxed the atoms to 0.005 eV/Å without strain, and to 0.01 at each strain of the series. DD-r²SCAN, r²SCAN and HSEsol each moved the atoms again, without strain. Each method has its own lattice and elastic constants, and its cutoff's middle is 510 eV in HSE06, 570 eV in DD-r²SCAN, 570 eV in r²SCAN and 570 eV in HSEsol. DD-r²SCAN is a dielectric-dependent global hybrid on r²SCAN, whose 12.1% of exact exchange is the inverse of r²SCAN's optical permittivity. Each relaxed cell was searched for lower electronic states, with an open shell's net spin held. A strained one starts from the unstrained structure and magnetic order, so another form may come lower under strain. Dipoles come from the stress less the perfect supercell's, averaged over the defect's own symmetry. Charged formation energies have Kumagai and Oba's correction, with r²SCAN's static permittivity and its slope in the strain. Their dipoles take the band edge's own slope, in place of the program's estimated offset.", "known_error": "Against measurements, and as a share of their mean size, HSE06 missed the volumes of 12 dopants in Si, Ge, GaAs and diamond by 20% on average, the pressure shifts of 16 levels in Si, Ge, GaAs and InP by 19%, and the traceless dipoles of 6 defects in Si and diamond by 26%, with every clear sign right. Most of those levels' shifts are largely the band's own. No other host was checked, and so no oxide or nitride.", "definitions": "Strain and stress are positive in tension. The conventional cell's a lies along x and its b in the plane of x and y, and tensors are listed as xx, yy, zz, yz, xz and xy. The elastic dipole is minus the formation energy's slope in the strain, with the atoms' chemical potentials fixed. The relaxation volume is that energy's slope in the pressure, where 1 Å³ is 6.24 meV/GPa. It's the crystal's change of volume at a fixed number of sites. An atom's listed neighbours are only its nearest, and may leave out bonds that are over about a tenth longer. A charged defect's values depend on where its electrons go, and have the Fermi level tied to the valence band's top unless they name the conduction band. Where a strain splits either edge, dipoles and slopes take its mean, while the series takes the highest valence state and the lowest conduction one. Under biaxial strain the crystal is a film on the named plane with a free face, and under uniaxial stress a bar along the named direction with free sides, both by linear elasticity. Slopes are for the printed orientation under each equivalent plane or direction. The series takes at each sign the one that lowers the energy most, as if the defect could turn. Each charge is oriented and turned by itself, so the difference of two charges' printed slopes needn't be a level's. The values hold only for the printed form and its copies under the host's symmetry. Any form on an unlike site or along an unlike bond wasn't strained, though it can lie close in energy and have slopes of the other sign.", "notes": ["All the methods share a supercell and k-point that needn't have the host's symmetry. Where an unpaired electron has nearly equal orbitals to choose from, that can pick one or turn the dipole.", "r²SCAN has no value for the charge +1, since an atom moved 0.42 Å from HSE06's structure."], "host_crystal": {"space_group": "Pn-3m", "a_b_c_Å": {"HSE06": [4.282, 4.282, 4.282], "DD-r²SCAN": [4.249, 4.249, 4.249], "r²SCAN": [4.247, 4.247, 4.247], "HSEsol": [4.227, 4.227, 4.227]}, "volume_per_atom_Å3": {"HSE06": 13.08, "DD-r²SCAN": 12.78, "r²SCAN": 12.77, "HSEsol": 12.59}, "bulk_modulus_GPa": {"HSE06": 114, "DD-r²SCAN": 126, "r²SCAN": 128, "HSEsol": 129}, "elastic_constants_in_HSE06_GPa": {"C11": 127, "C12": 108, "C44": 13}, "band_gap_eV": {"HSE06": 1.97, "DD-r²SCAN": 1.83, "r²SCAN": 0.79, "HSEsol": 2.05}, "gap_under_pressure_meV_per_GPa": {"HSE06": 23.9, "DD-r²SCAN": 20.7, "r²SCAN": 18.2, "HSEsol": 23.0}, "dipole_to_add_per_unit_charge_for_the_conduction_band_in_HSE06_eV": [2.7, 2.7, 2.7, 0.0, 0.0, 0.0]}, "states": [{"charge": 1, "net_spin_μB": 0, "structure_in_HSE06": {"point_group_within_0.1_Å": "-3m", "in_words": "One Zn has 2 O at 1.85 Å, and lies on a site of Cu, which in the perfect crystal has 2 neighbours at a mean 1.85 Å.", "nearest_atoms_Å": ["Zn 0.00 0.00 0.00", "O -1.07 -1.07 -1.07", "O 1.07 1.07 1.07"]}, "Bader_charges_and_volumes_in_HSE06": "Zn +1.12 e and 12.4 Å³; the perfect host's Cu +0.58 e and 14.2 Å³; the perfect host's O -1.16 e and 10.9 Å³", "elastic_dipole_eV": {"HSE06": [2.1, 2.1, 2.1, 0.4, 0.4, 0.4], "DD-r²SCAN": [2.1, 2.1, 2.1, 0.5, 0.5, 0.5], "HSEsol": [2.2, 2.2, 2.2, 0.5, 0.5, 0.5]}, "relaxation_volume_Å3": {"HSE06": 3.0, "DD-r²SCAN": 2.7, "HSEsol": 2.8}, "relaxation_volume_with_the_Fermi_level_at_the_conduction_band_Å3": {"HSE06": 6.8, "DD-r²SCAN": 6.0, "HSEsol": 6.5}, "slopes_of_the_formation_energy": {"meV_per_%_of_biaxial_strain": {"(0 0 1), (0 1 0), (1 0 0)": {"HSE06": -6, "DD-r²SCAN": -5, "HSEsol": -6}}, "meV_per_%_of_strain_under_uniaxial_stress": {"[1 1 0], [1 0 1], [0 1 1]": {"HSE06": -8, "DD-r²SCAN": -8, "HSEsol": -8}, "[1 0 -1], [1 -1 0], [0 1 -1]": {"HSE06": 4, "DD-r²SCAN": 5, "HSEsol": 5}}}}, {"charge": 0, "net_spin_μB": 1, "structure_in_HSE06": {"point_group_within_0.04_Å": "1", "in_words": "One Zn has 2 O at 1.97 Å and 3 Cu at 2.56 to 2.78 Å, and lies 0.50 Å from a site of Cu, which in the perfect crystal has 2 neighbours at a mean 1.85 Å. The largest moments, in μB, are 0.19 on Zn, 0.19 on Cu and 0.12 on Cu.", "nearest_atoms_Å": ["Zn 0.00 0.00 0.00", "O -1.45 -1.18 -0.61", "O 0.71 0.97 1.56", "Cu 1.84 -0.07 -1.78", "Cu -0.26 2.02 -1.78", "Cu 1.81 2.05 0.48"]}, "Bader_charges_and_volumes_in_HSE06": "Zn +0.81 e and 13.7 Å³", "elastic_dipole_eV": {"HSE06": [2.7, 2.2, 3.0, 0.1, -0.3, 0.3], "DD-r²SCAN": [2.0, 1.1, 2.3, 0.1, -0.6, 0.3], "r²SCAN": [1.7, 0.7, 1.8, 0.2, -0.6, 0.2], "HSEsol": [2.4, 1.7, 2.6, 0.2, -0.5, 0.3]}, "relaxation_volume_Å3": {"HSE06": 3.7, "DD-r²SCAN": 2.3, "r²SCAN": 1.8, "HSEsol": 2.8}, "slopes_of_the_formation_energy": {"meV_per_%_of_biaxial_strain": {"(0 0 1)": {"HSE06": 3, "DD-r²SCAN": 8, "r²SCAN": 7, "HSEsol": 5}, "(0 1 0)": {"HSE06": -20, "DD-r²SCAN": -22, "r²SCAN": -23, "HSEsol": -22}, "(1 0 0)": {"HSE06": -6, "DD-r²SCAN": 1, "r²SCAN": 5, "HSEsol": 0}}, "meV_per_%_of_strain_under_uniaxial_stress": {"[1 1 0], [0 1 1]": {"HSE06": -3, "DD-r²SCAN": -2, "r²SCAN": -2, "HSEsol": -2}, "[1 0 1]": {"HSE06": -2, "DD-r²SCAN": 2, "r²SCAN": 4, "HSEsol": 0}, "[1 0 -1]": {"HSE06": -11, "DD-r²SCAN": -14, "r²SCAN": -14, "HSEsol": -13}, "[1 -1 0]": {"HSE06": 5, "DD-r²SCAN": 7, "r²SCAN": 5, "HSEsol": 6}, "[0 1 -1]": {"HSE06": -1, "DD-r²SCAN": 2, "r²SCAN": 4, "HSEsol": 2}}}}, {"charge": -1, "net_spin_μB": 0, "structure_in_HSE06": {"point_group_within_0.1_Å": "2", "in_words": "One Zn has 2 O at 2.06 to 2.07 Å, 1 Cu at 2.49 Å and 3 Cu at 2.73 to 2.79 Å, and lies 0.52 Å from a site of Cu, which in the perfect crystal has 2 neighbours at a mean 1.85 Å.", "nearest_atoms_Å": ["Zn 0.00 0.00 0.00", "O -1.60 1.17 -0.59", "O 0.65 -1.06 1.65", "Cu 1.78 0.03 -1.74", "Cu -0.26 -2.04 -1.80", "Cu 1.74 -2.07 0.47", "Cu -0.44 2.17 -1.69"]}, "Bader_charges_and_volumes_in_HSE06": "Zn +0.56 e and 15.0 Å³", "elastic_dipole_eV": {"HSE06": [3.8, 2.6, 3.8, 0.0, -0.6, 0.0], "DD-r²SCAN": [2.6, 1.1, 2.6, 0.0, -0.9, 0.0], "r²SCAN": [2.8, 1.5, 2.8, 0.0, -0.7, 0.0], "HSEsol": [2.7, 1.1, 2.7, 0.0, -0.9, 0.0]}, "relaxation_volume_Å3": {"HSE06": 4.8, "DD-r²SCAN": 2.6, "r²SCAN": 3.0, "HSEsol": 2.7}, "relaxation_volume_with_the_Fermi_level_at_the_conduction_band_Å3": {"HSE06": 0.9, "DD-r²SCAN": -0.7, "r²SCAN": 0.1, "HSEsol": -1.0}, "slopes_of_the_formation_energy": {"meV_per_%_of_biaxial_strain": {"(0 0 1), (1 0 0)": {"HSE06": 1, "DD-r²SCAN": 8, "r²SCAN": 7, "HSEsol": 8}, "(0 1 0)": {"HSE06": -32, "DD-r²SCAN": -32, "r²SCAN": -31, "HSEsol": -33}}, "meV_per_%_of_strain_under_uniaxial_stress": {"[1 1 0], [1 -1 0], [0 1 1], [0 1 -1]": {"HSE06": 0, "DD-r²SCAN": 2, "r²SCAN": 1, "HSEsol": 3}, "[1 0 1]": {"HSE06": -2, "DD-r²SCAN": 4, "r²SCAN": 5, "HSEsol": 2}, "[1 0 -1]": {"HSE06": -19, "DD-r²SCAN": -22, "r²SCAN": -17, "HSEsol": -23}}}}], "levels": [{"transition": "(+1/0)", "above_the_valence_band_eV": {"HSE06": 1.38, "DD-r²SCAN": 1.17, "HSEsol": 1.4}, "growth_of_its_distance_from_the_valence_band_meV_per_GPa": {"HSE06": 4, "DD-r²SCAN": -2, "HSEsol": 0}, "growth_of_its_distance_from_the_conduction_band_meV_per_GPa": {"HSE06": 19, "DD-r²SCAN": 23, "HSEsol": 23}}, {"transition": "(0/-1)", "notes": ["In HSE06 and r²SCAN it lies outside the gap."], "above_the_valence_band_eV": {"HSE06": 2.0, "DD-r²SCAN": 1.79, "r²SCAN": 0.99, "HSEsol": 2.01}, "growth_of_its_distance_from_the_valence_band_meV_per_GPa": {"HSE06": 7, "DD-r²SCAN": 2, "r²SCAN": 8, "HSEsol": -1}, "growth_of_its_distance_from_the_conduction_band_meV_per_GPa": {"HSE06": 17, "DD-r²SCAN": 18, "r²SCAN": 11, "HSEsol": 24}}], "agreement_of_the_methods": "Each of the defect's volumes and slopes has 3 to 4 methods. Of the 16 that aren't close to zero, they differ on the sign of 3 (the volume of the charge -1 at the conduction band, the shift of (+1/0) from the valence band and the shift of (0/-1) from the valence band), and their range is a median 34% of the largest size. They differ on the order of the charges' volumes.", "series_in_HSE06": {"hydrostatic_pressure": {"volume_change_%": [-1.5, 0.0, 1.5], "pressure_GPa": [1.77, 0.0, -1.64], "band_gap_eV": [2.007, 1.966, 1.925], "charge_+1": {"change_in_formation_energy_meV": [32, 0, -31], "the_same_at_the_conduction_band_meV": [74, 0, -72], "mean_distance_from_Zn_to_its_2_nearest_O_Å": [1.839, 1.847, 1.855]}, "charge_0": {"change_in_formation_energy_meV": [37, 0, -41], "mean_distance_from_Zn_to_its_2_nearest_O_Å": [1.958, 1.968, 1.979]}, "charge_-1": {"change_in_formation_energy_meV": [44, 0, -57], "mean_distance_from_Zn_to_its_2_nearest_O_Å": [2.041, 2.066, 2.092]}, "(+1/0)_above_the_valence_band_eV": [1.387, 1.383, 1.373], "(0/-1)_above_the_valence_band_eV": [2.011, 2.003, 1.988], "notes": ["At -1.5%, 0 and +1.5%, (0/-1) lies in the conduction band, so the charge -1 isn't stable in the gap there, though the supercell holds it."]}, "biaxial_strain_on_(0 0 1)_unless_another_is_named": {"strain_%": [-2.0, -1.0, 0.0, 1.0, 2.0], "stress_GPa": [-1.04, -0.52, 0.0, 0.51, 1.02], "volume_change_per_unit_strain": 0.3, "band_gap_eV": [1.921, 1.945, 1.966, 1.904, 1.847], "rise_of_the_valence_top_beyond_its_mean_slope_meV": [54, 27, 0, 51, 96], "charge_+1": {"change_in_formation_energy_meV": [68, 34, 0, 46, 84], "the_same_at_the_conduction_band_meV": [23, 13, 0, -16, -34], "mean_distance_from_Zn_to_its_2_nearest_O_Å": [1.845, 1.846, 1.847, 1.849, 1.85]}, "charge_0": {"plane": ["(0 0 1)", "(0 0 1)", null, "(0 1 0)", "(0 1 0)"], "change_in_formation_energy_meV": [-10, -4, 0, -21, -43], "mean_distance_from_Zn_to_its_2_nearest_O_Å": [1.965, 1.967, 1.968, 1.971, 1.974]}, "charge_-1": {"plane": ["(0 0 1)", "(0 0 1)", null, "(0 1 0)", "(0 1 0)"], "change_in_formation_energy_meV": [-76, -36, 0, -86, -170], "mean_distance_from_Zn_to_its_2_nearest_O_Å": [2.048, 2.056, 2.066, 2.065, 2.066]}, "(+1/0)_above_the_valence_band_eV": [1.305, 1.344, 1.383, 1.316, 1.255], "(0/-1)_above_the_valence_band_eV": [1.937, 1.972, 2.003, 1.938, 1.877], "notes": ["At -2%, -1%, 0, +1% and +2%, (0/-1) lies in the conduction band, so the charge -1 isn't stable in the gap there, though the supercell holds it."]}, "uniaxial_stress_along_[1 1 0]_unless_another_is_named": {"strain_%": [-1.0, 0.0, 1.0], "stress_GPa": [-0.35, 0.0, 0.35], "volume_change_per_unit_strain": 0.1, "band_gap_eV": [1.945, 1.966, 1.945], "rise_of_the_valence_top_beyond_its_mean_slope_meV": [23, 0, 17], "charge_+1": {"direction": ["[1 0 -1]", null, "[1 1 0]"], "change_in_formation_energy_meV": [19, 0, 10], "the_same_at_the_conduction_band_meV": [-2, 0, -11], "mean_distance_from_Zn_to_its_2_nearest_O_Å": [1.848, 1.847, 1.849]}, "charge_0": {"direction": ["[1 -1 0]", null, "[1 0 -1]"], "change_in_formation_energy_meV": [-6, 0, -12], "mean_distance_from_Zn_to_its_2_nearest_O_Å": [1.969, 1.968, 1.969]}, "charge_-1": {"direction": ["[1 1 0]", null, "[1 0 -1]"], "change_in_formation_energy_meV": [-28, 0, -38], "mean_distance_from_Zn_to_its_2_nearest_O_Å": [2.065, 2.066, 2.061]}, "(+1/0)_above_the_valence_band_eV": [1.357, 1.383, 1.361], "(0/-1)_above_the_valence_band_eV": [1.982, 2.003, 1.977], "notes": ["At -1%, 0 and +1%, (0/-1) lies in the conduction band, so the charge -1 isn't stable in the gap there, though the supercell holds it."]}}, "run_times": ["HSE06 relaxation and search for lower states of the perfect supercell, in the DFT code (120 atoms): 37 s on one H200.", "HSE06 relaxation and search for lower states, in the DFT code, 3 runs (120 atoms): 40 to 61 s each on one H100.", "HSE06 relaxations and searches for lower states under strain of the perfect supercell, in the DFT code, 4 runs (120 atoms): 63 to 123 s each on one H200.", "HSE06 relaxations and searches for lower states under strain, in the DFT code, 3 runs (120 atoms): 236 to 368 s each on one H100.", "HSE06 relaxations and searches for lower states under strain of the perfect supercell, in the DFT code, 2 runs (120 atoms): 69 to 118 s each on one H100.", "DD-r²SCAN relaxation and search for lower states of the perfect supercell, in the DFT code (120 atoms): 50 s on one H100.", "DD-r²SCAN relaxation and search for lower states, in the DFT code, 3 runs (120 atoms): 52 to 80 s each on one H100.", "r²SCAN relaxation and search for lower states of the perfect supercell, in the DFT code (120 atoms): 319 s on 8 vCPUs (AMD EPYC).", "r²SCAN relaxation and search for lower states, in the DFT code, 3 runs (120 atoms): 475 to 710 s each on 8 vCPUs (Intel Xeon).", "HSEsol relaxation and search for lower states of the perfect supercell, in the DFT code (120 atoms): 57 s on one H200.", "HSEsol relaxation and search for lower states, in the DFT code, 3 runs (120 atoms): 51 to 77 s each on one H100."]}